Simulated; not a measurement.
{"series": "Clusters of 3 atoms on Cu(100)", "what_changes": "the metal", "about": "These values are gathered from the members' own records, and the series may have further members that aren't given here. A pair of members is compared in the methods that have both. The methods disagree on it if two put it in opposite orders, each by more than any stated margin, and it's otherwise too close to tell if one is within that margin. Signs are counted likewise. A percentage is null where the mean size is within the margin. Agreement between methods doesn't show that they're right.", "quantities": [{"quantity": "binding per atom, against lone adatoms, in eV", "methods_and_checks": ["Slab DFT in our DFT code, on the lowest flat and heaped clusters that a search with learned potentials and DFT found. Each semilocal method relaxed those, and any hybrid's or VASP's values are single points. A positive binding is a gain. One that breaks or much stretches a bond of the slab counts as reacted, and is used only where no other was found, or where most clusters react. A cluster is heaped if an atom sits on top of others, or stands over 1.2 Å above one and clearly further from the slab, so an upright one counts. Any other is called flat, and can be tilted, puckered or even three-dimensional. Either may be a saddle. This method missed our own marks against measurements. In r²SCAN+rVV10, dimers' binding on metals had a median error of 47% (0.09 eV; always guessing the measured median gives 34%), too strong in 6 of 14, with the right sign in 10 of 11 changes over 0.1 eV. Lone atoms' binding, nearly all on metals, had a median error of 26% (0.53 eV; always guessing the measured median gives 15%), too strong in 21 of 26, with the right sign in 48 of 62 changes over 0.1 eV. Whether the flat cluster of six is the lower gave the observed wetting in 50 of 59 pairs, and wrongly said 'wets' in 9 and 'does not wet' in 0, while guessing that metals alone are wetted gets 50. No nitride, silica or passivated face was among these. The search can miss a form's lowest cluster, and the slab, its mesh or a sheet's cell can be too small. A search of twice the effort from another seed, on 25 random pairs whose surface mostly stays intact, ended over 0.1 eV lower for 8 of 129 structures and as much higher for 1 (by at most 1.2 eV, or 11% of that one's binding against free atoms). It found 6 forms that the first hadn't, and missed 3. With a denser mesh (and a metal one layer thicker) or a wider sheet, the binding per atom of 12 clusters of four against free atoms moved by at most 0.09 eV (2%). Heaped less flat moved by at most 0.11 eV (10% of its mean size), but for one case whose new search missed the lowest heap, by 2.0 eV."], "members": [{"member": "Ag", "r²SCAN+rVV10": 0.17, "RPBE": 0.11, "PBEsol": 0.17}, {"member": "Al", "r²SCAN+rVV10": 0.14, "RPBE": 0.14, "PBEsol": 0.12}, {"member": "Au", "r²SCAN+rVV10": 0.12, "RPBE": 0.06, "PBEsol": 0.15}, {"member": "Bi", "r²SCAN+rVV10": 0.08, "RPBE": 0.08, "PBEsol": 0.1}, {"member": "Co", "r²SCAN+rVV10": 0.33, "RPBE": 0.48}, {"member": "Cu", "r²SCAN+rVV10": 0.27, "RPBE": 0.22, "PBEsol": 0.27}, {"member": "Fe", "r²SCAN+rVV10": 0.49, "RPBE": 0.61}, {"member": "In", "r²SCAN+rVV10": 0.02, "RPBE": -0.01, "PBEsol": 0.02}, {"member": "Ir", "note": "Its own record lists doubts.", "r²SCAN+rVV10": 0.89, "RPBE": 0.76, "PBEsol": 0.87}, {"member": "Mg", "note": "Its heaped form is an upright chain, and not a compact mound. Its own record lists doubts.", "r²SCAN+rVV10": 0.07, "RPBE": 0.09, "PBEsol": 0.06}, {"member": "Mn", "r²SCAN+rVV10": 0.2, "RPBE": 0.26, "PBEsol": 0.32}, {"member": "Mo", "r²SCAN+rVV10": 1.24, "RPBE": 1.52, "PBEsol": 1.88}, {"member": "Nb", "note": "Its own record lists doubts.", "r²SCAN+rVV10": 1.38, "RPBE": 1.53, "PBEsol": 1.62}, {"member": "Ni", "r²SCAN+rVV10": 0.42, "RPBE": 0.29}, {"member": "Pd", "note": "Its own record lists doubts.", "r²SCAN+rVV10": 0.2, "RPBE": 0.13, "PBEsol": 0.22}, {"member": "Pt", "note": "Its own record lists doubts.", "r²SCAN+rVV10": 0.32, "RPBE": 0.23, "PBEsol": 0.35}, {"member": "Re", "r²SCAN+rVV10": 1.53, "RPBE": 1.63, "PBEsol": 1.88}, {"member": "Rh", "r²SCAN+rVV10": 0.53, "RPBE": 0.42, "PBEsol": 0.52}, {"member": "Ru", "r²SCAN+rVV10": 0.84, "RPBE": 0.86, "PBEsol": 1.0}, {"member": "Sb", "r²SCAN+rVV10": 0.01, "PBEsol": 0.04}, {"member": "Sn", "note": "Its own record lists doubts.", "r²SCAN+rVV10": 0.12, "RPBE": 0.12, "PBEsol": 0.13}, {"member": "Ta", "r²SCAN+rVV10": 1.53, "RPBE": 1.58, "PBEsol": 1.56}, {"member": "Ti", "r²SCAN+rVV10": 0.55, "RPBE": 0.69, "PBEsol": 0.69}, {"member": "W", "r²SCAN+rVV10": 2.0, "RPBE": 2.06, "PBEsol": 2.26}, {"member": "Zn", "r²SCAN+rVV10": 0.11, "RPBE": 0.06, "PBEsol": 0.1}], "agreement": {"margin": 0.04, "RPBE against r²SCAN+rVV10": {"on_each_member's_sign": {"agree": 23, "disagree": 0, "too_close_to_tell": 1}, "on_each_pair's_order": {"agree": 241, "disagree": 3, "too_close_to_tell": 32}, "mean_difference": 0.0154, "mean_absolute_difference_as_percent_of_the_mean_size": 14.2, "mean_absolute_difference_in_changes_between_members_as_percent_of_their_mean_size": 19.4}, "PBEsol against r²SCAN+rVV10": {"on_each_member's_sign": {"agree": 20, "disagree": 0, "too_close_to_tell": 2}, "on_each_pair's_order": {"agree": 201, "disagree": 5, "too_close_to_tell": 25}, "mean_difference": 0.0914, "mean_absolute_difference_as_percent_of_the_mean_size": 17.5, "mean_absolute_difference_in_changes_between_members_as_percent_of_their_mean_size": 23.0}}}, {"quantity": "energy per atom over the bulk metal, in eV", "methods_and_checks": ["Slab DFT in our DFT code, on the lowest flat and heaped clusters that a search with learned potentials and DFT found. Each semilocal method relaxed those, and any hybrid's or VASP's values are single points. A positive binding is a gain. One that breaks or much stretches a bond of the slab counts as reacted, and is used only where no other was found, or where most clusters react. A cluster is heaped if an atom sits on top of others, or stands over 1.2 Å above one and clearly further from the slab, so an upright one counts. Any other is called flat, and can be tilted, puckered or even three-dimensional. Either may be a saddle. This method missed our own marks against measurements. In r²SCAN+rVV10, dimers' binding on metals had a median error of 47% (0.09 eV; always guessing the measured median gives 34%), too strong in 6 of 14, with the right sign in 10 of 11 changes over 0.1 eV. Lone atoms' binding, nearly all on metals, had a median error of 26% (0.53 eV; always guessing the measured median gives 15%), too strong in 21 of 26, with the right sign in 48 of 62 changes over 0.1 eV. Whether the flat cluster of six is the lower gave the observed wetting in 50 of 59 pairs, and wrongly said 'wets' in 9 and 'does not wet' in 0, while guessing that metals alone are wetted gets 50. No nitride, silica or passivated face was among these. The search can miss a form's lowest cluster, and the slab, its mesh or a sheet's cell can be too small. A search of twice the effort from another seed, on 25 random pairs whose surface mostly stays intact, ended over 0.1 eV lower for 8 of 129 structures and as much higher for 1 (by at most 1.2 eV, or 11% of that one's binding against free atoms). It found 6 forms that the first hadn't, and missed 3. With a denser mesh (and a metal one layer thicker) or a wider sheet, the binding per atom of 12 clusters of four against free atoms moved by at most 0.09 eV (2%). Heaped less flat moved by at most 0.11 eV (10% of its mean size), but for one case whose new search missed the lowest heap, by 2.0 eV."], "members": [{"member": "Ag", "r²SCAN+rVV10": 0.17, "RPBE": 0.01, "PBEsol": 0.15}, {"member": "Al", "r²SCAN+rVV10": -0.18, "RPBE": -0.02, "PBEsol": -0.16}, {"member": "Au", "r²SCAN+rVV10": -0.08, "RPBE": -0.26, "PBEsol": -0.07}, {"member": "Co", "r²SCAN+rVV10": 1.15, "RPBE": 1.26}, {"member": "Cu", "r²SCAN+rVV10": 0.46, "RPBE": 0.33, "PBEsol": 0.44}, {"member": "Fe", "r²SCAN+rVV10": 1.22, "RPBE": 1.17}, {"member": "Ir", "note": "Its own record lists doubts.", "r²SCAN+rVV10": 1.66, "RPBE": 1.47, "PBEsol": 1.76}, {"member": "Mg", "note": "Its heaped form is an upright chain, and not a compact mound. Its own record lists doubts.", "r²SCAN+rVV10": -0.3, "RPBE": -0.09, "PBEsol": -0.31}, {"member": "Mo", "r²SCAN+rVV10": 2.08, "RPBE": 1.95, "PBEsol": 2.08}, {"member": "Nb", "note": "Its own record lists doubts.", "r²SCAN+rVV10": 1.65, "RPBE": 1.63, "PBEsol": 1.69}, {"member": "Ni", "r²SCAN+rVV10": 1.0, "RPBE": 0.88}, {"member": "Pd", "note": "Its own record lists doubts.", "r²SCAN+rVV10": 0.26, "RPBE": 0.1, "PBEsol": 0.31}, {"member": "Pt", "note": "Its own record lists doubts.", "r²SCAN+rVV10": 0.38, "RPBE": 0.21, "PBEsol": 0.47}, {"member": "Re", "r²SCAN+rVV10": 2.86, "RPBE": 2.73, "PBEsol": 2.95}, {"member": "Rh", "r²SCAN+rVV10": 1.17, "RPBE": 1.02, "PBEsol": 1.29}, {"member": "Ru", "r²SCAN+rVV10": 1.98, "RPBE": 1.94, "PBEsol": 2.25}, {"member": "Ta", "r²SCAN+rVV10": 2.17, "RPBE": 2.08, "PBEsol": 2.11}, {"member": "Ti", "r²SCAN+rVV10": 0.88, "RPBE": 1.04, "PBEsol": 1.0}, {"member": "W", "r²SCAN+rVV10": 2.82, "RPBE": 2.62, "PBEsol": 2.73}, {"member": "Zn", "r²SCAN+rVV10": -0.15, "RPBE": -0.16, "PBEsol": -0.15}], "agreement": {"margin": 0.04, "RPBE against r²SCAN+rVV10": {"on_each_member's_sign": {"agree": 18, "disagree": 0, "too_close_to_tell": 2}, "on_each_pair's_order": {"agree": 177, "disagree": 6, "too_close_to_tell": 7}, "mean_difference": -0.0645, "mean_absolute_difference_as_percent_of_the_mean_size": 11.4, "mean_absolute_difference_in_changes_between_members_as_percent_of_their_mean_size": 12.1}, "PBEsol against r²SCAN+rVV10": {"on_each_member's_sign": {"agree": 17, "disagree": 0}, "on_each_pair's_order": {"agree": 129, "disagree": 2, "too_close_to_tell": 5}, "mean_difference": 0.0418, "mean_absolute_difference_as_percent_of_the_mean_size": 5.8, "mean_absolute_difference_in_changes_between_members_as_percent_of_their_mean_size": 7.4}}}, {"quantity": "heaped less flat, for the whole cluster (positive if flat is lower), in eV", "methods_and_checks": ["Slab DFT in our DFT code, on the lowest flat and heaped clusters that a search with learned potentials and DFT found. Each semilocal method relaxed those, and any hybrid's or VASP's values are single points. A positive binding is a gain. One that breaks or much stretches a bond of the slab counts as reacted, and is used only where no other was found, or where most clusters react. A cluster is heaped if an atom sits on top of others, or stands over 1.2 Å above one and clearly further from the slab, so an upright one counts. Any other is called flat, and can be tilted, puckered or even three-dimensional. Either may be a saddle. This method missed our own marks against measurements. In r²SCAN+rVV10, dimers' binding on metals had a median error of 47% (0.09 eV; always guessing the measured median gives 34%), too strong in 6 of 14, with the right sign in 10 of 11 changes over 0.1 eV. Lone atoms' binding, nearly all on metals, had a median error of 26% (0.53 eV; always guessing the measured median gives 15%), too strong in 21 of 26, with the right sign in 48 of 62 changes over 0.1 eV. Whether the flat cluster of six is the lower gave the observed wetting in 50 of 59 pairs, and wrongly said 'wets' in 9 and 'does not wet' in 0, while guessing that metals alone are wetted gets 50. No nitride, silica or passivated face was among these. The search can miss a form's lowest cluster, and the slab, its mesh or a sheet's cell can be too small. A search of twice the effort from another seed, on 25 random pairs whose surface mostly stays intact, ended over 0.1 eV lower for 8 of 129 structures and as much higher for 1 (by at most 1.2 eV, or 11% of that one's binding against free atoms). It found 6 forms that the first hadn't, and missed 3. With a denser mesh (and a metal one layer thicker) or a wider sheet, the binding per atom of 12 clusters of four against free atoms moved by at most 0.09 eV (2%). Heaped less flat moved by at most 0.11 eV (10% of its mean size), but for one case whose new search missed the lowest heap, by 2.0 eV."], "members": [{"member": "Al", "r²SCAN+rVV10": 1.58, "RPBE": 1.16, "PBEsol": 1.54}, {"member": "Au", "r²SCAN+rVV10": 1.28, "RPBE": 0.82, "PBEsol": 1.24}, {"member": "Fe", "r²SCAN+rVV10": 1.37, "RPBE": 0.94}, {"member": "Ir", "note": "Its own record lists doubts.", "r²SCAN+rVV10": 1.91, "RPBE": 1.42, "PBEsol": 1.83}, {"member": "Mo", "r²SCAN+rVV10": 1.71, "RPBE": 1.21, "PBEsol": 1.64}, {"member": "Nb", "note": "Its own record lists doubts.", "r²SCAN+rVV10": 2.03, "RPBE": 1.75, "PBEsol": 2.0}, {"member": "Pt", "note": "Its own record lists doubts.", "r²SCAN+rVV10": 2.27, "RPBE": 1.73, "PBEsol": 2.15}, {"member": "Re", "r²SCAN+rVV10": 1.12, "RPBE": 0.61, "PBEsol": 0.98}, {"member": "Rh", "r²SCAN+rVV10": 1.97, "RPBE": 1.52, "PBEsol": 1.92}, {"member": "Ru", "r²SCAN+rVV10": 1.46, "RPBE": 1.0, "PBEsol": 1.37}, {"member": "W", "r²SCAN+rVV10": 1.77, "RPBE": 1.23, "PBEsol": 1.71}, {"member": "Zn", "r²SCAN+rVV10": 1.29, "RPBE": 0.74, "PBEsol": 1.21}], "agreement": {"margin": 0.05, "all methods": {"on_each_member's_sign": {"agree": 12, "disagree": 0}, "on_each_pair's_order": {"agree": 62, "disagree": 0, "too_close_to_tell": 4}}, "RPBE against r²SCAN+rVV10": {"on_each_member's_sign": {"agree": 12, "disagree": 0}, "on_each_pair's_order": {"agree": 62, "disagree": 0, "too_close_to_tell": 4}, "mean_difference": -0.469, "mean_absolute_difference_as_percent_of_the_mean_size": 28.5, "mean_absolute_difference_in_changes_between_members_as_percent_of_their_mean_size": 18.9}, "PBEsol against r²SCAN+rVV10": {"on_each_member's_sign": {"agree": 11, "disagree": 0}, "on_each_pair's_order": {"agree": 54, "disagree": 0, "too_close_to_tell": 1}, "mean_difference": -0.0727, "mean_absolute_difference_as_percent_of_the_mean_size": 4.4, "mean_absolute_difference_in_changes_between_members_as_percent_of_their_mean_size": 9.3}}}]}